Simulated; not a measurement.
{"material": "P6₃cm YInO₃(10-10) on Fm-3m SrSe(100)", "family": "junctions of semiconductors and insulators", "design": {"substrate": "SrSe", "film": "YInO3", "fit": 1}, "method": "One abrupt interface between two stoichiometric slabs in vacuum, at 0 K, with the film strained to the substrate. Indices are on the axes of each space group's standard setting. Each crystal was relaxed beforehand in r²SCAN+rVV10 in VASP. The learned potential PET-MAD ranked its faces and endings, and with D3 chose the arrangement, and but for magnetic metals and some other magnets set the film's thinning and inner displacements and each slab's far face, which DFT holds as they are. r²SCAN+rVV10 in our DFT code (PAW, 480 eV, dipole correction) relaxed up to 6 Å on each side of the interface, and the same atoms of each slab alone, for up to three pairs of endings. The values are those of the pair with the highest work of separation less the cost of its two cuts, which is the potential's less what the bare slabs gain in DFT. Band edges are those of the unstrained bulk crystals in HSE06, plus any spin–orbit shift from r²SCAN in VASP, lined up by the atoms' potentials in each slab's middle, and followed to the interface along any field there.", "check_against_measurements": {"summary": "The valence offsets were compared with published measurements on 103 pairs, whatever face was measured, and the conduction offsets on 40, many of them derived from measured gaps. They were 0.91 and 0.93 eV off (root mean square). Half of the valence offsets were within 0.38 eV, but 19 missed by over 1 eV, and the worst by 3.9 eV. Sorted afterwards, those with a face that is said to be made neutral by a partly filled plane, or with a warning of a field, did no better than predicting no change, and those with a gap of over 6 eV were about 1.2 eV off. The work and the dipole are unchecked. About a fifth of the library was added after this comparison: most of its magnets, ordered alloys and semimetals, every crystal of over 24 atoms, and those with Pr, Nd or a noble gas.", "properties": {"valence offset": {"bar": "missed, with a mean error in a change of 0.92 eV, against a bar of 0.35 and 1.76 for predicting no change", "least_change_taken_as_resolved": "0.95 eV"}, "conduction offset": {"bar": "missed, with a mean error in a change of 0.70 eV, against a bar of 0.35 and 1.42 for predicting no change", "least_change_taken_as_resolved": "0.95 eV"}}}, "known_limit": "Our DFT code often warns that a k-mesh, which is shifted off Γ, lacks the crystal's symmetry. For 107 bulk crystals with that warning, the HSE06 gaps were within 0.1 eV of VASP's. Its effect on the slabs is untested.", "warnings": ["Only those faces of YInO₃ that have small cells were tried, so it may have one of lower energy.", "Nothing tests how far the two crystals would react in time, or whether this interface could be grown. Other faces, endings or oxygen contents can give very different values."], "substrate": {"formula": "SrSe", "space_group": "Fm-3m", "lattice_lengths_A": [6.251, 6.251, 6.251], "face": "(100)", "cells_in_the_ending": 1, "outer_planes_before_relaxing": "SrSe, SrSe at 3.1 Å", "on_the_relaxed_bare_face": "each element's outermost atom lies at a depth of 0.0 Å for Se and 0.1 Å for Sr", "hse06_gap_eV": 2.94, "r2scan_rvv10_gap_without_spin_orbit_coupling_eV": 2.6, "spin_orbit_coupling_included": true, "bare_ionisation_energy_eV": 4.91, "bare_electron_affinity_eV": 1.97}, "film": {"formula": "YInO3", "space_group": "P6_3cm", "lattice_lengths_A": [6.275, 6.275, 12.263], "face": "(10-10)", "cells_in_the_ending": 1, "outer_planes_before_relaxing": "Y₂In₂O₄, O₂ at 0.3 Å, Y₂In₂O₄ at 1.9 Å, O₂ at 2.1 Å", "on_the_relaxed_bare_face": "each element's outermost atom lies at a depth of 0.0 Å for O, 0.2 Å for In and 0.3 Å for Y", "note": "The lattice lengths are the unstrained crystal's, and the bare levels the strained film's.", "hse06_gap_eV": 3.57, "r2scan_rvv10_gap_without_spin_orbit_coupling_eV": 2.59, "spin_orbit_coupling_included": true, "bare_ionisation_energy_eV": 6.44, "bare_electron_affinity_eV": 2.87}, "fit": "1 cell of YInO₃(10-10) on 4 of SrSe(100), with [1-210] along [001], in 78.2 Å² and 168 atoms; the film is strained by +1.9% and −0.4% in the plane and −0.7% along its normal", "values": {"valence_offset_eV": -1.65, "conduction_offset_eV": -1.02, "work_of_separation_J_per_m2": 1.57, "shortest_distance_across_A": 2.45, "interface_dipole_eV": -0.12, "alignment": "staggered (type II), with the lower conduction edge in YInO₃ and the higher valence edge in SrSe"}, "standard_errors": {"work_of_separation_J_per_m2": 0.01, "valence_offset_eV": 0.03, "conduction_offset_eV": 0.03, "interface_dipole_eV": 0.03, "shortest_distance_across_A": 0.03}, "definitions": {"valence_offset_eV": "The film's valence edge less the substrate's.", "conduction_offset_eV": "The film's conduction edge less the substrate's.", "work_of_separation_J_per_m2": "The energy to part the interface into two relaxed slabs, with the film still strained.", "shortest_distance_across_A": "The shortest distance between an atom of the substrate and one of the film.", "interface_dipole_eV": "How far joining raises the film's levels against the substrate's, from where a common vacuum level puts them.", "standard_errors": "Rough allowances for tied endings, a field in a slab, charge in r²SCAN's bands or a semimetal's gap on the k-mesh. They aren't statistical, and leave out the method's own error."}, "search": ["the learned potential PET-MAD, with D3's dispersion, relaxed 30 placings of 3 pairs of endings, and has a work of separation of 1.59 J/m² for this one", "SrSe ends, before relaxing and in one cell of its face, in SrSe, SrSe at 3.1 Å", "YInO₃ ends, before relaxing and in one cell of its face, in Y₂In₂O₄, O₂ at 0.3 Å, Y₂In₂O₄ at 1.9 Å, O₂ at 2.1 Å"], "other_endings": ["in the same DFT with YInO₃ ending in Y₂In₂O₄, O₂ at 0.3 Å, Y₂In₂O₆ at 2.0 Å, which ranks 0.01 J/m² behind: valence offset −1.72 eV, conduction offset −1.09 eV, dipole −0.18 eV and work of separation 1.57 J/m², with a bare ionisation energy of 6.45 eV for YInO₃ and O–Sr nearest across (its joined cell's furthest atom, of Sr, moved 0.48 Å)", "in the same DFT with YInO₃ ending in Y₂In₂O₆, Y₂In₂O₄ at 1.8 Å, O₂ at 2.0 Å, which ranks 0.01 J/m² behind: valence offset −1.69 eV, conduction offset −1.06 eV, dipole −0.17 eV and work of separation 1.56 J/m², with a bare ionisation energy of 6.43 eV for YInO₃ and O–Sr nearest across (its joined cell's furthest atom, of Sr, moved 0.48 Å)", "another pair of endings ties with the first, in this ranking or in the potential's alone, so its values could have come first"], "bonding": "shortest distance across 2.45 Å (O–Sr, the film's atom first); contacts within 1.17 times their covalent radii and 0.7 Å of both atoms' shortest: O–Sr 7.7 per nm² at 2.45–2.71 Å, In–Se 2.6 per nm² at 2.65 Å, Y–Se 2.6 per nm² at 2.86 Å", "structure": {"cell_A": [[4.42, 4.42, 0.0], [-8.84, 8.84, 0.0], [0.0, 0.0, 51.2]], "symbols": "Sr Se Sr Se Sr Se Sr Se Sr Se Sr Se Sr Se Sr Se Sr Se Sr Se Sr Se Sr Se Sr Se Sr Se Sr Se Sr Se Sr Se Sr Se Sr Se Sr Se Sr Se Sr Se Sr Se Sr Se Y Y In In O O O O O O O O Y Y In In O O O O O O In In Y Y O O O O Y Y In In O O O O O O O O Y Y In In O O O O O O Y Y In In O O O O Y Y In In O O O O O O O O Y Y In In O O O O O O Y Y In In O O O O Y Y In In O O O O O O O O Y Y In In O O O O O O Y Y In In O O O O", "substrate_atoms": 48, "positions_from_the_learned_potential_A": [[-2.21, 6.63, 6.69], [-4.42, 4.42, 6.61], [-4.42, 4.43, 9.73], [-2.21, 6.63, 9.76], [-2.21, 6.63, 12.87], [0.0, 8.84, 12.87], [0.0, 8.84, 15.99], [-2.21, 6.63, 15.99], [-2.24, 6.6, 19.11], [-0.03, 8.81, 19.08], [-0.08, 8.72, 22.19], [-2.28, 6.58, 22.25], [-6.63, 6.63, 6.69], [-4.42, 8.84, 6.61], [-4.42, 8.85, 9.73], [-6.63, 6.63, 9.76], [-2.21, 11.05, 12.87], [-4.42, 8.84, 12.87], [-4.42, 8.84, 15.99], [-2.21, 11.05, 15.99], [-2.21, 11.04, 19.09], [-4.43, 8.84, 19.13], [-4.43, 8.79, 22.71], [-2.2, 11.01, 22.1], [2.21, 2.21, 6.69], [0.0, 0.0, 6.61], [-8.84, 8.85, 9.73], [2.21, 2.21, 9.76], [2.21, 2.21, 12.87], [0.0, 0.0, 12.87], [0.0, 0.0, 15.99], [2.21, 2.21, 15.99], [-6.6, 11.08, 19.11], [-8.81, 8.86, 19.08], [-8.72, 8.91, 22.19], [2.26, 2.28, 22.25], [-2.21, 2.21, 6.69], [0.0, 4.42, 6.61], [0.0, 4.43, 9.73], [-2.21, 2.21, 9.76], [2.21, 6.63, 12.87], [-0.0, 4.42, 12.87], [-0.0, 4.42, 15.99], [2.21, 6.63, 15.99], [-2.2, 2.21, 19.09], [0.0, 4.42, 19.13], [0.05, 4.43, 22.72], [-2.17, 2.2, 22.1], [-4.17, 8.52, 44.31], [0.3, 4.15, 44.31], [-7.86, 9.72, 44.42], [-0.89, 7.85, 44.42], [2.05, 2.68, 44.58], [-2.7, 6.78, 44.59], [-6.37, 8.33, 44.57], [0.49, 6.36, 44.57], [-0.68, 2.07, 44.4], [-2.09, 9.51, 44.41], [-4.4, 10.17, 42.89], [-1.35, 4.39, 42.89], [-2.34, 11.16, 42.8], [2.09, 6.74, 42.8], [-5.81, 11.8, 42.79], [-2.97, 5.8, 42.79], [-8.5, 8.55, 42.73], [0.28, 8.49, 42.73], [1.54, 4.5, 42.54], [-4.51, 7.29, 42.54], [-2.27, 9.51, 41.09], [-0.68, 2.26, 41.09], [-0.74, 8.06, 40.93], [-8.08, 9.56, 40.93], [-0.14, 4.55, 40.9], [-4.56, 8.97, 40.9], [-1.98, 6.34, 40.98], [-6.35, 10.81, 40.98], [0.83, 6.63, 40.78], [-6.64, 7.99, 40.79], [-2.01, 10.84, 39.14], [2.41, 6.42, 39.14], [-5.89, 11.77, 39.14], [-2.94, 5.87, 39.14], [4.15, 4.67, 39.14], [-0.27, 9.09, 39.14], [-4.26, 10.4, 39.14], [-1.55, 4.26, 39.14], [1.34, 4.28, 39.14], [-4.31, 7.48, 39.15], [-6.65, 8.01, 37.49], [0.84, 6.65, 37.49], [-4.55, 8.97, 37.34], [-0.13, 4.55, 37.34], [-8.1, 9.56, 37.34], [-0.73, 8.09, 37.34], [-6.38, 10.79, 37.34], [-1.96, 6.38, 37.35], [-0.68, 2.26, 37.19], [-2.28, 9.5, 37.19], [-4.49, 7.29, 35.7], [1.53, 4.47, 35.7], [-2.34, 2.34, 35.54], [-6.76, 6.76, 35.54], [-2.94, 5.87, 35.55], [-5.89, 11.77, 35.54], [0.25, 8.59, 35.54], [-4.17, 13.0, 35.54], [-1.37, 4.44, 35.4], [-4.44, 10.22, 35.4], [-4.22, 8.63, 33.74], [0.2, 4.21, 33.74], [-8.1, 9.56, 33.74], [-0.73, 8.08, 33.75], [1.94, 2.46, 33.74], [-2.48, 6.88, 33.75], [-6.47, 8.19, 33.75], [0.66, 6.47, 33.74], [-0.87, 2.07, 33.74], [-2.1, 9.69, 33.75], [-4.44, 10.22, 32.09], [-1.37, 4.44, 32.09], [-6.76, 6.76, 31.94], [-2.34, 2.34, 31.94], [-5.89, 11.77, 31.95], [-2.94, 5.88, 31.94], [-4.17, 13.0, 31.94], [0.25, 8.59, 31.95], [1.53, 4.47, 31.79], [-4.49, 7.29, 31.79], [-2.28, 9.5, 30.3], [-0.68, 2.26, 30.3], [-0.13, 4.55, 30.14], [-4.55, 8.97, 30.15], [-0.73, 8.08, 30.15], [-8.1, 9.56, 30.14], [-1.96, 6.38, 30.15], [-6.38, 10.79, 30.14], [0.84, 6.65, 30.0], [-6.65, 8.01, 30.0], [-2.0, 10.84, 28.41], [2.42, 6.42, 28.41], [-5.88, 11.77, 28.35], [-2.94, 5.87, 28.35], [-0.26, 0.26, 28.32], [-0.27, 9.09, 28.32], [-4.26, 10.38, 28.32], [-1.55, 4.26, 28.32], [1.36, 4.31, 28.36], [-4.31, 7.48, 28.36], [-6.66, 8.03, 26.75], [0.81, 6.66, 26.75], [-4.54, 8.92, 26.56], [-0.09, 4.54, 26.56], [0.72, 0.72, 26.47], [-0.73, 8.12, 26.47], [-6.45, 10.84, 26.54], [-2.01, 6.45, 26.54], [-0.71, 2.27, 26.4], [-2.28, 9.54, 26.4], [-4.58, 7.26, 24.88], [1.58, 4.57, 24.88], [-2.37, 2.43, 24.96], [-2.43, 11.2, 24.96], [-2.97, 5.89, 24.75], [2.95, 2.96, 24.75], [0.27, 8.51, 24.65], [-8.51, 8.57, 24.64], [-1.37, 4.43, 24.7], [-4.43, 10.2, 24.7]], "relaxed_positions_A": [[-2.21, 6.63, 6.69], [-4.42, 4.42, 6.61], [-4.42, 4.43, 9.73], [-2.21, 6.63, 9.76], [-2.21, 6.63, 12.87], [0.0, 8.84, 12.87], [0.0, 8.84, 15.99], [-2.21, 6.63, 15.99], [-2.24, 6.6, 19.09], [-0.02, 8.8, 19.1], [-0.07, 8.72, 22.18], [-2.28, 6.59, 22.26], [-6.63, 6.63, 6.69], [-4.42, 8.84, 6.61], [-4.42, 8.85, 9.73], [-6.63, 6.63, 9.76], [-2.21, 11.05, 12.87], [-4.42, 8.84, 12.87], [-4.42, 8.84, 15.99], [-2.21, 11.05, 15.99], [-2.21, 11.04, 19.08], [-4.43, 8.84, 19.17], [-4.44, 8.8, 22.7], [-2.2, 11.0, 22.12], [2.21, 2.21, 6.69], [0.0, 0.0, 6.61], [-8.84, 8.85, 9.73], [2.21, 2.21, 9.76], [2.21, 2.21, 12.87], [0.0, 0.0, 12.87], [0.0, 0.0, 15.99], [2.21, 2.21, 15.99], [-6.6, 11.08, 19.09], [-8.8, 8.86, 19.1], [-8.72, 8.91, 22.18], [2.25, 2.28, 22.26], [-2.21, 2.21, 6.69], [0.0, 4.42, 6.61], [0.0, 4.43, 9.73], [-2.21, 2.21, 9.76], [2.21, 6.63, 12.87], [0.0, 4.42, 12.87], [0.0, 4.42, 15.99], [2.21, 6.63, 15.99], [-2.2, 2.21, 19.08], [0.0, 4.43, 19.17], [0.04, 4.43, 22.69], [-2.17, 2.19, 22.12], [-4.17, 8.53, 44.31], [0.3, 4.16, 44.31], [-7.86, 9.72, 44.41], [-0.9, 7.85, 44.41], [2.04, 2.69, 44.57], [-2.7, 6.78, 44.58], [-6.38, 8.34, 44.56], [0.49, 6.36, 44.56], [-0.68, 2.08, 44.4], [-2.09, 9.51, 44.4], [-4.41, 10.18, 42.88], [-1.35, 4.39, 42.88], [-2.34, 11.16, 42.8], [2.09, 6.75, 42.8], [-5.81, 11.8, 42.78], [-2.98, 5.8, 42.78], [-8.51, 8.55, 42.73], [0.28, 8.49, 42.73], [1.54, 4.5, 42.53], [-4.52, 7.29, 42.53], [-2.28, 9.51, 41.08], [-0.68, 2.26, 41.08], [-0.74, 8.06, 40.93], [-8.08, 9.57, 40.92], [-0.14, 4.56, 40.89], [-4.56, 8.98, 40.89], [-1.99, 6.34, 40.97], [-6.35, 10.81, 40.97], [0.83, 6.64, 40.78], [-6.65, 8.0, 40.78], [-2.01, 10.85, 39.14], [2.41, 6.43, 39.14], [-5.89, 11.77, 39.14], [-2.95, 5.88, 39.14], [4.14, 4.67, 39.14], [-0.27, 9.1, 39.14], [-4.26, 10.4, 39.14], [-1.56, 4.27, 39.14], [1.34, 4.29, 39.14], [-4.31, 7.48, 39.14], [-6.65, 8.01, 37.48], [0.84, 6.66, 37.48], [-4.55, 8.98, 37.34], [-0.13, 4.56, 37.34], [-8.1, 9.56, 37.34], [-0.73, 8.09, 37.34], [-6.38, 10.8, 37.34], [-1.96, 6.38, 37.34], [-0.69, 2.26, 37.19], [-2.29, 9.51, 37.19], [-4.5, 7.3, 35.69], [1.52, 4.47, 35.69], [-2.34, 2.35, 35.54], [-6.76, 6.77, 35.54], [-2.94, 5.88, 35.54], [-5.89, 11.77, 35.53], [0.25, 8.59, 35.54], [-4.18, 13.01, 35.54], [-1.38, 4.45, 35.39], [-4.44, 10.22, 35.39], [-4.22, 8.64, 33.74], [0.2, 4.22, 33.74], [-8.1, 9.56, 33.74], [-0.74, 8.09, 33.74], [1.93, 2.46, 33.74], [-2.48, 6.89, 33.74], [-6.47, 8.19, 33.74], [0.65, 6.48, 33.74], [-0.88, 2.08, 33.74], [-2.1, 9.69, 33.74], [-4.44, 10.22, 32.09], [-1.37, 4.45, 32.08], [-6.76, 6.77, 31.94], [-2.34, 2.35, 31.94], [-5.89, 11.77, 31.94], [-2.94, 5.88, 31.94], [-4.17, 13.01, 31.94], [0.25, 8.59, 31.94], [1.52, 4.47, 31.79], [-4.5, 7.3, 31.79], [-2.29, 9.51, 30.29], [-0.69, 2.26, 30.29], [-0.13, 4.56, 30.14], [-4.55, 8.98, 30.14], [-0.73, 8.09, 30.14], [-8.1, 9.56, 30.13], [-1.96, 6.38, 30.14], [-6.39, 10.8, 30.14], [0.83, 6.66, 29.99], [-6.65, 8.01, 29.99], [-2.01, 10.84, 28.39], [2.42, 6.43, 28.39], [-5.89, 11.78, 28.33], [-2.94, 5.88, 28.33], [-0.27, 0.28, 28.31], [-0.28, 9.1, 28.32], [-4.27, 10.39, 28.34], [-1.55, 4.26, 28.34], [1.35, 4.31, 28.37], [-4.31, 7.48, 28.37], [-6.67, 8.03, 26.76], [0.8, 6.67, 26.76], [-4.55, 8.93, 26.54], [-0.09, 4.55, 26.54], [0.71, 0.73, 26.46], [-0.73, 8.12, 26.46], [-6.44, 10.84, 26.52], [-2.0, 6.44, 26.53], [-0.71, 2.29, 26.41], [-2.29, 9.54, 26.42], [-4.58, 7.26, 24.92], [1.58, 4.58, 24.92], [-2.37, 2.43, 24.96], [-2.44, 11.2, 24.96], [-2.97, 5.9, 24.72], [2.94, 2.96, 24.72], [0.28, 8.51, 24.65], [-8.52, 8.56, 24.65], [-1.36, 4.43, 24.71], [-4.43, 10.2, 24.71]], "largest_force_eV_per_A": 0.041}, "run_times": ["structure search with the learned potential PET-MAD and D3 (168 atoms): 310 s on 16 vCPUs (Intel Xeon).", "r²SCAN+rVV10 potentials and edges of a bulk crystal in our DFT code, 2 runs (2 to 30 atoms): 7 to 14 s each on 16 vCPUs (Intel Xeon).", "HSE06 band edges of a bulk crystal in our DFT code (2 atoms): 6 s on 16 vCPUs (AMD EPYC).", "HSE06 band edges of a bulk crystal in our DFT code (30 atoms): 16 s on 60 vCPUs (AMD EPYC).", "r²SCAN+rVV10 relaxation of a slab in our DFT code, 7 runs (48 to 168 atoms): 55 to 924 s each on 16 vCPUs (AMD EPYC).", "r²SCAN+rVV10 single point of a slab in our DFT code, 7 runs (48 to 168 atoms): 40 to 303 s each on 16 vCPUs (AMD EPYC)."]}